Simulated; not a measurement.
{"formula": "Y2OSe2", "space_group": "Pnma", "property": "effective masses", "method": {"name": "r²SCAN without spin–orbit coupling or phonons, as the bare bands' conductivity masses, averaged over each edge's carriers at 300 K", "program": "The DFT code and BoltzTraP2 26.3.1", "known_error": "In our tests against HSE06 with spin–orbit coupling, r²SCAN's mean masses were 8% off for the electrons of 12 semiconductors and 13% off for the holes of nine, which were mostly too light."}, "notes": ["A carrier's mass is the harmonic mean over directions.", "The distance to the next band is the least at one k-point, among the states within 0.1 eV of the edge.", "The remaining notes are on the crystal's structure and ground state.", "The gap in r²SCAN is typically 20 to 30% too narrow, by our tests."], "structure": {"cell": {"a": 16.098, "b": 3.911, "c": 6.992}, "sites": [["Y", "4c", 0.0381, 0.25, 0.1963], ["Y", "4c", 0.1593, 0.25, 0.759], ["O", "4c", 0.0301, 0.25, 0.8729], ["Se", "4c", 0.318, 0.25, 0.5512], ["Se", "4c", 0.402, 0.25, 0.0108]], "relaxed_in": "r²SCAN", "starting_structure": "a guess, made by putting other elements into another crystal's structure, and relaxing or resizing it with learned potentials"}, "values": {"electron_mass_mₑ": 0.52, "electron_masses_by_direction_mₑ": {"along b": 0.26, "along c": 0.75, "along a": 1.8}, "electron_density_of_states_mass_mₑ": 0.66, "effective_density_of_conduction_states_at_300_K_per_cm3": 1.3e+19, "conduction_bottom_at": "Γ", "distance_to_the_next_conduction_band_eV": 0.0, "hole_mass_mₑ": 1.2, "hole_masses_by_direction_mₑ": {"along a": 0.59, "along b": 2.2, "along c": 2.5}, "hole_density_of_states_mass_mₑ": 1.3, "effective_density_of_valence_states_at_300_K_per_cm3": 3.7e+19, "valence_top_at": "Γ", "distance_to_the_next_valence_band_eV": 0.12}, "ground_state": {"method": "r²SCAN", "program": "dft", "energy_above_hull_meV_per_atom": 13, "magnetic_order": "none"}, "notes_on_the_results": {"notes": ["The remaining notes are on the crystal's structure and ground state.", "An estimate puts this formula's other structure higher. It rests on a stored DFT result in the DFT code's r²SCAN+rVV10, shifted by a fit to the scale of the DFT code's r²SCAN. Only the shift depends on a structure that a learned potential relaxed."]}, "run_times": {"this_property": ["r²SCAN single point with band energies, 6 runs (20 atoms, 24 k-points): from 11 s (bands at 36 k-points) to 46 s (bands at 320 k-points) on 16 vCPUs, summing to 3.4 min.", "BoltzTraP2, band interpolation and Boltzmann transport (20 atoms, 10 bands, 614 irreducible k-points): 15 s on 4 vCPUs (AMD EPYC).", "Together these used 55 vCPU-minutes."]}}